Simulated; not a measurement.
{"material": "Pbcn W₂C(101) on Fm-3m HfO₂(111)", "family": "metals on semiconductors and insulators", "design": {"substrate": "HfO2 Fm-3m", "film": "W2C", "fit": 1}, "method": "One abrupt interface between two stoichiometric slabs in vacuum, at 0 K, with the film strained to the substrate. Indices are on the axes of each space group's standard setting. Each crystal was relaxed beforehand in r²SCAN+rVV10 in VASP. The learned potential PET-MAD ranked its faces and endings, and with D3 chose the arrangement, and but for magnetic metals and some other magnets set the film's thinning and inner displacements and each slab's far face, which DFT holds as they are. r²SCAN+rVV10 in our DFT code (PAW, 480 eV, dipole correction) relaxed up to 6 Å on each side of the interface, and the same atoms of each slab alone, for up to three pairs of endings. The values are those of the pair with the highest work of separation less the cost of its two cuts, which is the potential's less what the bare slabs gain in DFT. Band edges are those of the unstrained bulk crystals in HSE06, plus any spin–orbit shift from r²SCAN in VASP, lined up by the atoms' potentials in each slab's middle, and followed to the interface along any field there.", "check_against_measurements": {"summary": "The barriers were compared with published measurements on 249 pairs, whatever face was measured and with a pair's two barriers related by its measured gap, and were 0.45 eV off for electrons and 0.53 for holes (root mean square), with the largest misses on wide gaps. Their differences between two substrates under one metal beat predicting none, though for electrons only narrowly without the gaps of over 5 eV, but those between two metals on one substrate didn't: they were 0.44 eV off against 0.38, though 70% of those measured at 0.2 eV or more had the right sign. The works were compared with those of 62 pairs, mostly from liquid drops on ceramics or glass and then raised by 28% (the median by which the solid metals' calculated surface energies exceed their liquids' measured surface tensions), and were 0.76 J/m² too high on average, most of all on nitrides, SiC and diamond, and their differences were worse than predicting none (1.04 against 0.54 J/m²). The dipole is unchecked. Where two metals' barriers were calculated to differ by 0.65 eV or more, the measured difference was typically a third of that, so a ranking of metals is the calculation's, and may not hold in real contacts. The 25 electron barriers that were calculated at 0.6 eV or less, with 1.5 eV or more for holes, were 0.5 eV too low on average. About a fifth of the library was added after this comparison: most of its magnets, ordered alloys and semimetals, every crystal of over 24 atoms, and those with Pr, Nd or a noble gas. Eleven electron barriers with those metals, seven of them Cr's, were then 0.77 eV off, or 0.43 without Cr on BN, which was 2.2 eV too low. Three more were stopped unfinished.", "properties": {"electron barrier": {"bar": "missed, with an error in a change of substrate of 0.63 eV, against a bar of 0.40 and 1.31 for predicting no change", "least_change_taken_as_resolved": "0.65 eV"}, "hole barrier": {"bar": "missed, with an error in a change of substrate of 0.80 eV, against a bar of 0.40 and 1.71 for predicting no change", "least_change_taken_as_resolved": "0.8 eV"}}, "failed": {"a barrier's change between two metals on one substrate": "an error of 0.44 eV, against a bar of 0.40 and 0.38 for predicting no change", "work of separation": "an error in a change of 1.04 J/m², against a bar of 0.45 and 0.54 for predicting no change"}}, "known_limit": "Against measurements of liquid metals on crystals with a gap, this method's works of separation did worse than predicting no change. They are those of ideal, clean faces, and can be many times the measured ones, above all on diamond, SiC and nitrides. Our DFT code often warns that a k-mesh, which is shifted off Γ, lacks the crystal's symmetry. For 107 bulk crystals with that warning, the HSE06 gaps were within 0.1 eV of VASP's. Its effect on the slabs is untested.", "warnings": ["Nothing tests how far the two crystals would react in time, or whether this interface could be grown. Other faces, endings or oxygen contents can give very different values."], "substrate": {"formula": "HfO2", "space_group": "Fm-3m", "lattice_lengths_A": [5.038, 5.038, 5.038], "face": "(111)", "cells_in_the_ending": 1, "outer_planes_before_relaxing": "O, Hf at 0.7 Å, O at 1.5 Å, O at 2.9 Å", "on_the_relaxed_bare_face": "each element's outermost atom lies at a depth of 0.0 Å for O and 0.8 Å for Hf", "hse06_gap_eV": 5.43, "r2scan_rvv10_gap_without_spin_orbit_coupling_eV": 4.29, "spin_orbit_coupling_included": true, "bare_ionisation_energy_eV": 7.87, "bare_electron_affinity_eV": 2.43}, "film": {"formula": "W2C", "space_group": "Pbcn", "lattice_lengths_A": [4.705, 6.063, 5.194], "face": "(101)", "cells_in_the_ending": 1, "outer_planes_before_relaxing": "W₂, WC₂ at 0.4 Å, W at 0.6 Å, W₂ at 1.8 Å", "on_the_relaxed_bare_face": "each element's outermost atom lies at a depth of 0.0 Å for C and 0.2 Å for W", "note": "The lattice lengths are the unstrained crystal's, and the bare levels the strained film's.", "bare_work_function_eV": 4.5}, "fit": "1 cell of W₂C(101) on 4 of HfO₂(111), with [010] along [1-21], in 44.0 Å² and 126 atoms; the film is strained by +1.8% and +1.7% in the plane and −1.2% along its normal", "values": {"electron_barrier_eV": 1.74, "hole_barrier_eV": 3.69, "work_of_separation_J_per_m2": 1.95, "shortest_distance_across_A": 2.04, "interface_dipole_eV": 0.32}, "standard_errors": {}, "definitions": {"electron_barrier_eV": "The substrate's conduction edge less the Fermi level.", "hole_barrier_eV": "The Fermi level less the substrate's valence edge.", "work_of_separation_J_per_m2": "The energy to part the interface into two relaxed slabs, with the film still strained.", "shortest_distance_across_A": "The shortest distance between an atom of the substrate and one of the film.", "interface_dipole_eV": "How far joining raises the film's levels against the substrate's, from where a common vacuum level puts them."}, "search": ["the learned potential PET-MAD, with D3's dispersion, relaxed 48 placings of 3 pairs of endings, and has a work of separation of 2.20 J/m² for this one", "HfO₂ ends, before relaxing and in one cell of its face, in O, Hf at 0.7 Å, O at 1.5 Å, O at 2.9 Å", "W₂C ends, before relaxing and in one cell of its face, in W₂, WC₂ at 0.4 Å, W at 0.6 Å, W₂ at 1.8 Å"], "other_endings": ["in the same DFT with W₂C ending in W, W₂ at 1.2 Å, WC₂ at 1.5 Å, W at 1.7 Å (the cut goes through a plane of W₂, and leaves it partly filled, with W), which ranks 0.22 J/m² behind: electron barrier 1.25 eV, hole barrier 4.19 eV, dipole +0.59 eV and work of separation 1.79 J/m², with a bare work function of 4.27 eV for W₂C and W–O nearest across (its joined cell's furthest atom, of O, moved 0.77 Å)", "in the same DFT with W₂C ending in WC₂, W₂ at 0.5 Å, W₂ at 1.7 Å, WC₂ at 2.1 Å (the cut goes through a plane of W₂C₂, and leaves it partly filled, with WC₂), which ranks 0.25 J/m² behind: electron barrier 1.70 eV, hole barrier 3.73 eV, dipole +0.43 eV and work of separation 1.78 J/m², with a bare work function of 4.56 eV for W₂C and W–O nearest across (its joined cell's furthest atom, of O, moved 1.08 Å)"], "bonding": "shortest distance across 2.04 Å (W–O, the film's atom first); contacts within 1.17 times their covalent radii and 0.7 Å of both atoms' shortest: W–O 9.1 per nm² at 2.04–2.17 Å, C–Hf 4.5 per nm² at 2.46–2.90 Å", "structure": {"cell_A": [[0.0, 6.17, 0.0], [-7.125, 0.0, 0.0], [0.0, 0.0, 44.8]], "symbols": "O Hf O O Hf O O Hf O O Hf O O Hf O O Hf O O Hf O O Hf O O Hf O O Hf O O Hf O O Hf O O Hf O O Hf O O Hf O O Hf O O Hf O O Hf O O Hf O O Hf O O Hf O O Hf O O Hf O O Hf O O Hf O O Hf O O Hf O O Hf O W W C C W W W W C C W W W W C C W W W W C C W W W W C C W W W W C C W W W W C C W W", "substrate_atoms": 84, "positions_from_the_learned_potential_A": [[-3.56, 2.06, 6.6], [-3.57, 6.16, 7.4], [-1.78, 1.03, 8.13], [-3.56, 6.17, 9.54], [-1.79, 1.03, 10.28], [-3.56, 2.06, 11.01], [-1.78, 1.03, 12.47], [-3.56, 2.06, 13.2], [-3.56, 0.0, 13.93], [-3.56, 2.06, 15.38], [-3.56, 0.0, 16.11], [-1.78, 1.03, 16.84], [-3.56, 0.0, 18.29], [-1.78, 1.03, 19.02], [-3.56, 2.06, 19.74], [-1.81, 1.14, 21.27], [-3.62, 2.03, 21.9], [-3.47, 6.14, 22.69], [-3.46, 2.15, 24.01], [-3.53, 0.12, 24.82], [-2.56, 1.48, 26.16], [-5.34, 5.14, 6.6], [-5.35, 3.08, 7.4], [-3.56, 4.11, 8.13], [-5.34, 3.08, 9.54], [-3.57, 4.11, 10.28], [-5.34, 5.14, 11.01], [-3.56, 4.11, 12.47], [-5.34, 5.14, 13.2], [-5.34, 3.09, 13.93], [-5.34, 5.14, 15.38], [-5.34, 3.09, 16.11], [-3.56, 4.11, 16.84], [-5.34, 3.09, 18.29], [-3.56, 4.11, 19.02], [-5.34, 5.14, 19.74], [-3.6, 4.05, 21.26], [-5.34, 5.11, 21.88], [-5.5, 3.04, 22.86], [-5.22, 5.18, 24.08], [-5.11, 3.18, 24.94], [-3.53, 4.24, 25.67], [-7.12, 2.06, 6.6], [-0.0, 6.16, 7.4], [-5.34, 1.03, 8.13], [-7.12, 6.17, 9.54], [-5.35, 1.03, 10.28], [-0.0, 2.06, 11.01], [-5.34, 1.03, 12.47], [0.0, 2.06, 13.2], [-0.0, 0.0, 13.93], [0.0, 2.06, 15.38], [-0.0, 0.0, 16.11], [-5.34, 1.03, 16.84], [-0.0, 0.0, 18.29], [-5.34, 1.03, 19.02], [0.0, 2.06, 19.74], [-5.32, 1.04, 21.27], [-0.07, 2.11, 21.98], [-7.11, 6.07, 22.58], [-0.53, 1.73, 24.18], [-6.99, 6.06, 24.7], [-5.43, 1.15, 25.36], [-1.78, 5.14, 6.6], [-1.78, 3.08, 7.4], [-7.12, 4.11, 8.13], [-1.78, 3.08, 9.54], [-0.01, 4.11, 10.28], [-1.78, 5.14, 11.01], [-0.0, 4.11, 12.47], [-1.78, 5.14, 13.2], [-1.78, 3.09, 13.93], [-1.78, 5.14, 15.38], [-1.78, 3.09, 16.11], [-0.0, 4.11, 16.84], [-1.78, 3.09, 18.29], [0.0, 4.11, 19.02], [-1.78, 5.14, 19.74], [-7.07, 4.07, 21.16], [-1.77, 5.17, 21.85], [-1.64, 3.37, 22.81], [-1.75, 5.34, 24.46], [-1.77, 3.17, 24.95], [-6.96, 3.96, 25.42], [-1.16, 1.29, 38.05], [-0.93, 4.4, 37.93], [-2.44, 2.94, 38.2], [-6.01, 4.39, 37.94], [-3.98, 4.23, 37.54], [-3.75, 1.45, 37.42], [-6.08, 2.75, 36.58], [-6.12, 5.89, 36.46], [-0.48, 1.27, 36.18], [-4.04, 5.87, 36.22], [-1.92, 5.84, 35.98], [-1.92, 2.85, 35.9], [-4.19, 1.27, 34.78], [-4.19, 4.34, 34.74], [-5.66, 2.79, 34.51], [-2.08, 4.37, 34.44], [-7.07, 4.36, 34.22], [-7.1, 1.27, 34.18], [-2.2, 2.8, 33.06], [-2.22, 5.88, 33.01], [-3.68, 1.28, 32.75], [-0.1, 5.87, 32.75], [-5.11, 5.9, 32.48], [-5.14, 2.81, 32.45], [-0.21, 1.26, 31.31], [-0.25, 4.36, 31.28], [-1.69, 2.79, 31.04], [-5.25, 4.35, 31.05], [-3.13, 4.36, 30.78], [-3.16, 1.26, 30.72], [-5.43, 2.85, 29.55], [-5.38, 5.89, 29.62], [-6.87, 1.29, 29.24], [-3.28, 5.87, 29.28], [-1.15, 5.87, 29.05], [-1.28, 2.8, 29.02], [-3.43, 1.36, 27.94], [-3.51, 4.39, 27.83], [-4.96, 2.86, 27.46], [-1.5, 4.34, 27.55], [-6.61, 4.34, 27.48], [-5.96, 0.94, 27.39]], "relaxed_positions_A": [[-3.56, 2.06, 6.6], [-3.57, 6.16, 7.4], [-1.78, 1.03, 8.13], [-3.56, 6.17, 9.54], [-1.79, 1.03, 10.28], [-3.56, 2.06, 11.01], [-1.78, 1.03, 12.47], [-3.56, 2.06, 13.2], [-3.56, 0.0, 13.93], [-3.56, 2.06, 15.38], [-3.56, 0.0, 16.11], [-1.78, 1.03, 16.84], [-3.56, 0.0, 18.29], [-1.78, 1.03, 19.02], [-3.56, 2.06, 19.74], [-1.8, 1.15, 21.26], [-3.62, 2.03, 21.92], [-3.52, 6.14, 22.62], [-3.45, 2.13, 23.99], [-3.51, 0.13, 24.91], [-2.52, 1.52, 26.11], [-5.34, 5.14, 6.6], [-5.35, 3.08, 7.4], [-3.56, 4.11, 8.13], [-5.34, 3.08, 9.54], [-3.57, 4.11, 10.28], [-5.34, 5.14, 11.01], [-3.56, 4.11, 12.47], [-5.34, 5.14, 13.2], [-5.34, 3.09, 13.93], [-5.34, 5.14, 15.38], [-5.34, 3.09, 16.11], [-3.56, 4.11, 16.84], [-5.34, 3.09, 18.29], [-3.56, 4.11, 19.02], [-5.34, 5.14, 19.74], [-3.58, 4.04, 21.22], [-5.32, 5.11, 21.91], [-5.48, 3.07, 22.83], [-5.2, 5.19, 24.1], [-5.08, 3.2, 24.95], [-3.45, 4.22, 25.61], [-7.12, 2.06, 6.6], [-0.0, 6.16, 7.4], [-5.34, 1.03, 8.13], [-7.12, 6.17, 9.54], [-5.35, 1.03, 10.28], [-0.0, 2.06, 11.01], [-5.34, 1.03, 12.47], [0.0, 2.06, 13.2], [0.0, 0.0, 13.93], [0.0, 2.06, 15.38], [0.0, 0.0, 16.11], [-5.34, 1.03, 16.84], [0.0, 0.0, 18.29], [-5.34, 1.03, 19.02], [0.0, 2.06, 19.74], [-5.33, 1.07, 21.24], [-0.06, 2.11, 22.01], [-7.07, 6.05, 22.56], [-0.53, 1.71, 24.1], [-6.97, 6.04, 24.72], [-5.46, 1.19, 25.28], [-1.78, 5.14, 6.6], [-1.78, 3.08, 7.4], [-7.12, 4.11, 8.13], [-1.78, 3.08, 9.54], [-0.01, 4.11, 10.28], [-1.78, 5.14, 11.01], [0.0, 4.11, 12.47], [-1.78, 5.14, 13.2], [-1.78, 3.09, 13.93], [-1.78, 5.14, 15.38], [-1.78, 3.09, 16.11], [0.0, 4.11, 16.84], [-1.78, 3.09, 18.29], [0.0, 4.11, 19.02], [-1.78, 5.14, 19.74], [-7.09, 4.05, 21.14], [-1.77, 5.2, 21.92], [-1.67, 3.36, 22.79], [-1.75, 5.39, 24.33], [-1.74, 3.15, 24.92], [-6.96, 3.96, 25.36], [-1.15, 1.29, 38.02], [-0.91, 4.4, 37.9], [-2.43, 2.95, 38.17], [-5.99, 4.39, 37.91], [-3.97, 4.24, 37.51], [-3.74, 1.45, 37.39], [-6.06, 2.75, 36.55], [-6.11, 5.9, 36.43], [-0.47, 1.27, 36.15], [-4.02, 5.88, 36.19], [-1.9, 5.84, 35.95], [-1.91, 2.85, 35.87], [-4.18, 1.28, 34.75], [-4.18, 4.35, 34.71], [-5.64, 2.8, 34.48], [-2.06, 4.38, 34.41], [-7.05, 4.36, 34.19], [-7.09, 1.27, 34.15], [-2.19, 2.8, 33.03], [-2.2, 5.89, 32.98], [-3.66, 1.28, 32.72], [-0.08, 5.87, 32.72], [-5.09, 5.9, 32.45], [-5.12, 2.81, 32.42], [-0.18, 1.3, 31.29], [-0.25, 4.35, 31.28], [-1.69, 2.8, 30.99], [-5.25, 4.36, 31.01], [-3.13, 4.38, 30.71], [-3.16, 1.27, 30.68], [-5.41, 2.85, 29.49], [-5.42, 5.88, 29.58], [-6.88, 1.28, 29.22], [-3.31, 5.9, 29.22], [-1.19, 5.85, 29.05], [-1.27, 2.76, 28.97], [-3.46, 1.37, 27.92], [-3.5, 4.45, 27.76], [-4.95, 2.91, 27.39], [-1.5, 4.4, 27.52], [-6.61, 4.33, 27.45], [-5.98, 1.06, 27.34]], "largest_force_eV_per_A": 0.068}, "run_times": ["structure search with the learned potential PET-MAD and D3 (126 atoms): 248 s on 16 vCPUs (Intel Xeon).", "r²SCAN+rVV10 potentials and edges of a bulk crystal in our DFT code (3 atoms): 7 s on 16 vCPUs (Intel Xeon).", "HSE06 band edges of a bulk crystal in our DFT code (3 atoms): 8 s on 16 vCPUs (Intel Xeon).", "r²SCAN+rVV10 relaxation of a slab in our DFT code, 7 runs (42 to 126 atoms): 47 to 1,123 s each on 16 vCPUs (AMD EPYC).", "r²SCAN+rVV10 single point of a slab in our DFT code, 7 runs (42 to 126 atoms): 50 to 1,529 s each on 16 vCPUs (AMD EPYC, Intel Xeon)."]}